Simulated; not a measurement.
{"material": "amorphous Si₆₃Y₃₇ oxide", "family": "silicate, aluminate and oxynitride glasses", "design": {"Al": 0, "Mg": 0, "Sr": 0, "La": 0, "Y": 37, "Sc": 0, "Ta": 0, "Ti": 0, "nitrogen": 0}, "nominal_atomic_percent": {"Si": 22.38, "Y": 13.14, "O": 64.48}, "method": "One small cell of this glass, which a learned potential quenched from the melt. r²SCAN in the DFT code relaxed the atoms without spin, in a cell whose volume the potential had set, and HSE06 was run on the result. A gap lies between a cell's highest filled and lowest empty levels at Γ, so tail and defect states count. The formation energy is from the elements' crystals and O₂ and N₂ molecules, with no correction. The quench is many orders of magnitude faster than any real melt's, and the glass has no hydrogen or pores, so a deposited film may be denser or lighter. This composition may crystallise or unmix when it is really melted.", "check_against_measurements": "None of these values has been checked against measurements.", "atoms_in_the_cell": {"O": 51, "Si": 18, "Y": 10}, "shows_crystalline_order": false, "formation_energy_ev_per_atom": -3.218, "r2scan_gap_ev": 4.664, "hse06_gap_ev": 5.751, "relaxation": {"converged": true, "steps": 7, "energy_change_ev": -0.113, "largest_force_left_ev_per_angstrom": 0.024}, "structure_from_the_learned_potential": {"cubic_cell_side_angstrom": 10.322, "positions_angstrom": {"O": [[5.213, 2.744, 1.616], [9.616, 4.899, 1.635], [3.193, 1.37, 0.538], [0.439, 2.631, 6.33], [8.287, 0.581, 1.694], [8.878, 8.92, 3.208], [0.596, 0.341, 7.298], [7.889, 3.097, 0.748], [4.2, 5.543, 0.266], [7.646, 0.632, 4.316], [2.691, 9.144, 7.582], [2.023, 7.226, 0.557], [7.268, 5.702, 9.001], [5.762, 4.435, 4.712], [7.032, 7.46, 4.303], [4.728, 8.099, 2.218], [1.225, 3.191, 2.446], [8.618, 8.642, 5.874], [5.189, 1.433, 5.311], [1.713, 7.845, 4.761], [7.789, 3.766, 7.117], [5.492, 2.293, 8.878], [7.876, 8.226, 8.371], [7.71, 1.037, 9.464], [1.273, 9.571, 9.665], [1.358, 5.794, 3.016], [6.936, 5.19, 1.72], [5.612, 10.196, 8.012], [2.475, 0.941, 5.262], [1.655, 4.775, 0.486], [8.181, 3.485, 3.422], [3.79, 0.992, 3.095], [9.776, 4.346, 8.504], [0.129, 8.13, 7.75], [3.417, 3.295, 4.525], [2.0, 9.511, 1.848], [5.422, 0.088, 1.117], [10.276, 0.802, 3.378], [5.451, 7.289, 7.76], [7.471, 1.257, 6.993], [3.815, 4.791, 6.683], [9.655, 6.693, 4.351], [6.202, 7.949, 10.31], [3.763, 8.991, 10.195], [2.461, 6.059, 8.593], [1.292, 5.541, 5.751], [4.513, 8.79, 5.331], [8.795, 6.261, 6.957], [3.892, 6.077, 4.449], [9.988, 1.702, 10.24], [2.523, 2.082, 7.663]], "Si": [[6.603, 7.288, 8.85], [8.796, 0.236, 3.239], [2.673, 5.886, 10.192], [1.175, 9.296, 8.035], [0.894, 4.658, 1.943], [3.793, 1.731, 4.596], [8.407, 5.019, 7.915], [8.576, 7.862, 4.367], [6.528, 1.169, 8.33], [4.2, 4.616, 5.138], [8.211, 4.199, 2.008], [8.475, 1.588, 0.48], [5.116, 8.818, 0.825], [4.451, 1.362, 1.583], [2.218, 8.788, 0.448], [8.963, 7.823, 7.251], [1.544, 1.475, 6.504], [0.953, 6.433, 4.468]], "Y": [[5.697, 6.262, 3.19], [9.34, 2.181, 7.968], [3.719, 0.644, 8.816], [3.572, 7.186, 6.664], [6.346, 9.729, 5.812], [1.115, 1.303, 1.639], [5.757, 4.086, 0.043], [7.135, 2.753, 5.138], [1.673, 4.379, 7.422], [3.158, 8.935, 3.711]]}}, "structure_relaxed_by_dft": {"cubic_cell_side_angstrom": 10.322, "positions_angstrom": {"O": [[5.232, 2.718, 1.647], [9.604, 4.874, 1.648], [3.227, 1.374, 0.528], [0.425, 2.617, 6.33], [8.246, 0.598, 1.708], [8.952, 8.937, 3.231], [0.585, 0.306, 7.267], [7.871, 3.098, 0.728], [4.168, 5.537, 0.209], [7.639, 0.615, 4.316], [2.704, 9.122, 7.545], [2.008, 7.252, 0.521], [7.286, 5.719, 9.016], [5.761, 4.416, 4.703], [7.04, 7.577, 4.379], [4.711, 8.06, 2.225], [1.267, 3.225, 2.447], [8.712, 8.654, 5.902], [5.176, 1.428, 5.301], [1.657, 7.842, 4.749], [7.772, 3.775, 7.149], [5.485, 2.274, 8.894], [7.874, 8.242, 8.362], [7.719, 1.044, 9.447], [1.349, 9.646, 9.638], [1.347, 5.821, 2.985], [6.916, 5.175, 1.759], [5.618, 10.196, 7.994], [2.459, 0.924, 5.252], [1.63, 4.796, 0.454], [8.183, 3.438, 3.402], [3.764, 0.99, 3.09], [9.787, 4.332, 8.505], [0.153, 8.106, 7.832], [3.397, 3.289, 4.554], [1.992, 9.515, 1.838], [5.422, 0.054, 1.168], [10.251, 0.86, 3.357], [5.464, 7.273, 7.781], [7.47, 1.274, 6.991], [3.817, 4.783, 6.682], [9.614, 6.651, 4.339], [6.214, 7.947, 0.003], [3.783, 8.979, 10.189], [2.44, 6.076, 8.555], [1.266, 5.525, 5.721], [4.516, 8.753, 5.291], [8.818, 6.258, 6.978], [3.909, 6.075, 4.467], [9.973, 1.721, 10.271], [2.514, 2.06, 7.642]], "Si": [[6.616, 7.297, 8.864], [8.794, 0.248, 3.234], [2.641, 5.905, 10.152], [1.201, 9.294, 8.027], [0.888, 4.667, 1.921], [3.771, 1.727, 4.589], [8.419, 5.02, 7.941], [8.616, 7.894, 4.395], [6.526, 1.17, 8.322], [4.202, 4.606, 5.134], [8.194, 4.18, 2.006], [8.451, 1.583, 0.486], [5.113, 8.793, 0.844], [4.463, 1.347, 1.59], [2.232, 8.81, 0.437], [8.993, 7.822, 7.275], [1.527, 1.459, 6.493], [0.923, 6.426, 4.44]], "Y": [[5.753, 6.298, 3.265], [9.333, 2.199, 7.986], [3.724, 0.642, 8.811], [3.599, 7.156, 6.669], [6.332, 9.711, 5.774], [1.127, 1.338, 1.638], [5.737, 4.088, 0.071], [7.141, 2.756, 5.124], [1.674, 4.381, 7.383], [3.106, 8.925, 3.71]]}}, "run_times": ["a learned potential's quench at 7 K/ps in LAMMPS, 4 melts to a run, 4 runs (397 atoms): 2,724 to 2,764 s each on 4 vCPUs (Intel Xeon).", "a learned potential's quench of 6 small cells in LAMMPS (79 atoms): 197 s on 4 vCPUs (Intel Xeon).", "r²SCAN relaxation, 6 runs (76 to 79 atoms): 26 to 135 s each on 16 vCPUs (AMD EPYC, Intel Xeon).", "r²SCAN single point, 6 runs (76 to 79 atoms): 5 to 14 s each on 16 vCPUs (AMD EPYC, Intel Xeon).", "HSE06 single point, 6 runs (76 to 79 atoms): 13 to 29 s each on 16 vCPUs (AMD EPYC, Intel Xeon)."]}